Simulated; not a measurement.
{"property": "nucleation of a metal on a surface: a small cluster, flat against heaped", "metal": "Zn", "atoms": 4, "substrate": "bare wurtzite ZnO(10-10)", "series": ["Zn clusters on bare wurtzite ZnO(10-10), by the number of atoms", "Clusters of 4 atoms on bare wurtzite ZnO(10-10), by the metal", "Clusters of 4 Zn atoms, by the substrate"], "slab": "The slab was cut from the bulk crystal, with 4 bilayers, of which the lowest 2 are held. Its back is bare and relaxed. Its cell has 128 atoms.", "method": "Plane-wave PAW DFT, with a dipole correction, a 2×2 k-mesh shifted off Γ and 0.03 eV of Gaussian smearing, from which the energies are extrapolated to none. r²SCAN+rVV10 (cutoff 570 eV) chose the structures. PBEsol (510 eV) and rev-vdW-DF2 (510 eV) relaxed those again wherever they give a value, with no wider search. All are on r²SCAN+rVV10's lattice. HSE06+D3(BJ) (510 eV) gives single points on r²SCAN+rVV10's structures. In the DFT code each final energy had a search for lower electronic states with collinear spins, which doesn't try every magnetic order. There is no spin–orbit, zero-point or thermal term, and no vibrations were calculated. The free atom is in each method's lowest state, which needn't be the real atom's.", "search": "The learned potentials PET-MAD-S v1.6.0 and PET-OMat-S v1.0.0 (with D3) and a third one relaxed 450 random, grown and altered starts, and any that split or came within 4.3 Å of its periodic image was dropped. r²SCAN+rVV10 at 450 eV on a 1×1 k-mesh shifted off Γ began to relax 20 of their low structures, and went on with 6, of which 4 had the full settings. A potential also chose some of the relaxations' steps, but every structure here ends on DFT's own forces (at most 0.06 eV/Å, or 0.08 in the other relaxed methods).", "definitions": "A cluster is heaped if an atom sits on top of others, or stands over 1.2 Å above one and clearly further from the slab, so an upright one counts. Any other is called flat, and can be tilted, puckered or even three-dimensional. Either may be a saddle. One under which a bond of the slab has parted counts apart, as reacted. Reactions, alloying and defects weren't searched for. But for their difference, the energies are of the lower of flat and heaped, and a positive binding is a gain.", "known_errors": "This method missed our own marks against measurements. In r²SCAN+rVV10, dimers' binding on metals had a median error of 47% (0.09 eV; always guessing the measured median gives 34%), too strong in 6 of 14, with the right sign in 10 of 11 changes over 0.1 eV. Lone atoms' binding, nearly all on metals, had a median error of 26% (0.53 eV; always guessing the measured median gives 15%), too strong in 21 of 26, with the right sign in 48 of 62 changes over 0.1 eV. Whether the flat cluster of six is the lower gave the observed wetting in 50 of 59 pairs, and wrongly said 'wets' in 9 and 'does not wet' in 0, while guessing that metals alone are wetted gets 50. No nitride, silica or passivated face was among these. A search of twice the effort from another seed, on 25 random pairs of this sort, ended over 0.1 eV lower for 8 of 129 structures and as much higher for 1 (by at most 1.2 eV, or 11% of that one's binding against free atoms). It found 6 forms that the first hadn't, and missed 3. With a denser mesh (and a metal one layer thicker) or a wider sheet, the binding per atom of 12 clusters of four against free atoms moved by at most 0.09 eV (2%). Heaped less flat moved by at most 0.11 eV (10% of its mean size), but for one case whose new search missed the lowest heap, by 2.0 eV.", "note": "Its flat form's atoms differ in height by 1.0 Å, so that form isn't a level layer.", "energies_eV": {"heaped less flat, for the whole cluster (positive if flat is lower)": {"r²SCAN+rVV10": -0.3, "PBEsol": -0.49, "rev-vdW-DF2": -0.22, "HSE06+D3(BJ)": -0.12}, "binding per atom, against lone adatoms": {"r²SCAN+rVV10": 0.07, "PBEsol": 0.15, "rev-vdW-DF2": -0.02, "HSE06+D3(BJ)": 0.01}, "binding of the last atom, against a lone adatom": {"r²SCAN+rVV10": 0.42, "PBEsol": 0.67, "rev-vdW-DF2": 0.15}, "energy per atom over the bulk metal": {"r²SCAN+rVV10": 0.53, "PBEsol": 0.52, "rev-vdW-DF2": 0.33}, "binding per atom, against free atoms": {"r²SCAN+rVV10": 1.16, "PBEsol": 1.06, "rev-vdW-DF2": 0.77, "HSE06+D3(BJ)": 0.94}, "binding against two clusters, of 2 and 2 atoms": {"r²SCAN+rVV10": 0.54, "PBEsol": 0.81, "HSE06+D3(BJ)": 0.29}}, "agreement_on_the_sign": {"heaped less flat, for the whole cluster (positive if flat is lower)": "all 4 methods agree", "binding per atom, against lone adatoms": "too close to tell, as a value is within 0.04 eV of zero"}, "structures_in_r²SCAN+rVV10": {"surface_cell_ang": [[12.9, 0.0], [0.0, 10.39]], "flat": {"shape": "three-dimensional", "raised_atoms": 0, "distances_between_neighbours_ang": [2.48, 2.54, 2.62, 3.11], "each_atom's_nearest_in_the_slab_ang": ["O 2.02", "O 1.93", "Zn 2.78, O 2.92", "O 2.10"], "heights_over_the_clean_slab's_highest_atom_but_H_ang": [1.87, 1.46, 2.47, 1.7], "largest_move_of_a_slab_atom_but_H_ang": 0.73, "bader_charge_e": 0.99, "atoms'_Hirshfeld_moments_muB": [0.0, 0.0, 0.0, 0.0], "moment_of_the_cell_muB": 0.0, "highest_filled_and_lowest_empty_level_on_the_mesh_from_the_vacuum_eV": [-4.62, -3.83], "binding_within_the_cluster_lifted_off_and_frozen_eV": 0.58, "binding_of_that_frozen_cluster_to_the_slab_eV": 3.74, "distance_to_its_periodic_image_ang": 5.6, "atoms_from_its_middle_ang": ["Zn -1.85 0.52 -0.01", "Zn 0.65 -2.58 -0.42", "Zn 0.46 -0.17 0.60", "Zn 0.74 2.23 -0.17"], "nearest_slab_atoms_ang": ["O 0.78 -4.03 -1.68", "O -2.38 1.16 -1.85", "O 0.79 1.16 -1.98", "Zn -2.39 -0.85 -2.01", "Zn 0.79 4.32 -1.53", "Zn 0.81 -0.72 -2.11", "Zn -0.80 -3.48 -2.78", "Zn 2.40 -3.48 -2.73", "O -0.79 -1.49 -2.90", "Zn -0.83 1.85 -2.83", "Zn 2.44 1.86 -2.77", "O 2.41 -1.49 -2.86"]}, "heaped": {"shape": "three-dimensional", "raised_atoms": 1, "distances_between_neighbours_ang": [2.36, 2.44, 2.44, 2.8], "each_atom's_nearest_in_the_slab_ang": ["O 1.98", "O 2.07, O 2.07", "O 1.98", "Zn 3.15, Zn 3.15"], "heights_over_the_clean_slab's_highest_atom_but_H_ang": [1.6, 1.51, 1.6, 2.75], "largest_move_of_a_slab_atom_but_H_ang": 0.44, "bader_charge_e": 1.22, "atoms'_Hirshfeld_moments_muB": [0.0, 0.0, 0.0, 0.0], "moment_of_the_cell_muB": 0.0, "highest_filled_and_lowest_empty_level_on_the_mesh_from_the_vacuum_eV": [-4.26, -3.75], "binding_within_the_cluster_lifted_off_and_frozen_eV": 0.57, "binding_of_that_frozen_cluster_to_the_slab_eV": 4.05, "distance_to_its_periodic_image_ang": 6.9, "atoms_from_its_middle_ang": ["Zn -1.40 -1.32 -0.26", "Zn 0.00 2.32 -0.36", "Zn 1.40 -1.32 -0.26", "Zn 0.00 0.31 0.88"], "nearest_slab_atoms_ang": ["O -1.59 -2.57 -1.78", "O 1.59 -2.57 -1.78", "O 1.47 2.66 -1.78", "O -1.47 2.66 -1.78", "Zn 1.61 0.68 -1.80", "Zn -1.61 0.68 -1.80", "Zn 0.00 3.24 -2.95", "Zn 0.00 -1.87 -2.82", "Zn -3.25 -1.90 -2.72", "Zn 3.25 -1.90 -2.72", "O 0.00 0.07 -2.86"]}}, "states_in_HSE06+D3(BJ)": {"flat": {"moment_of_the_cell_muB": 0.0, "highest_filled_and_lowest_empty_level_on_the_mesh_from_the_vacuum_eV": [-4.54, -3.42]}, "heaped": {"moment_of_the_cell_muB": 0.0, "highest_filled_and_lowest_empty_level_on_the_mesh_from_the_vacuum_eV": [-4.15, -3.51]}, "clean slab": {"band_edges_from_the_vacuum_on_a_2x2_mesh_through_Gamma_eV": [-6.7, -4.17]}, "D3's_part_of_heaped_less_flat_which_can_jump_with_coordination_eV": -0.01}, "lone_adatom": {"binding_against_the_free_atom_eV": {"r²SCAN+rVV10": 1.09, "PBEsol": 0.91, "rev-vdW-DF2": 0.79, "HSE06+D3(BJ)": 0.93}, "in_r²SCAN+rVV10": {"each_atom's_nearest_in_the_slab_ang": ["O 2.00"], "heights_over_the_clean_slab's_highest_atom_but_H_ang": [1.49], "largest_move_of_a_slab_atom_but_H_ang": 0.47, "bader_charge_e": 0.32, "atoms'_Hirshfeld_moments_muB": [0.0], "moment_of_the_cell_muB": 0.0, "highest_filled_and_lowest_empty_level_on_the_mesh_from_the_vacuum_eV": [-5.59, -4.01]}}, "free_atom's_unpaired_electrons": {"r²SCAN+rVV10": 0.0, "PBEsol": 0.0, "rev-vdW-DF2": 0.0, "HSE06+D3(BJ)": 0.0}, "bulk_metal_cohesive_energy_eV": {"r²SCAN+rVV10": 1.69, "PBEsol": 1.58, "rev-vdW-DF2": 1.1}, "clean_slab_in_r²SCAN+rVV10": {"band_edges_from_the_vacuum_on_a_2x2_mesh_through_Gamma_eV": [-5.91, -4.65]}, "other_runs": "Those of the lone adatom, the clean slab and the other references are in this pair's record of two atoms, and each smaller cluster's in its own.", "run_times": ["relaxations with a learned potential, and not DFT, 5 runs (132 atoms): 1 to 18 s each on one shared H100.", "search for a cluster's structures on the learned potential PET-MAD-S v1.6.0 (132 atoms): 570 s on 8 vCPUs (AMD EPYC).", "search for a cluster's structures on the learned potential PET-OMat-S v1.0.0 (132 atoms): 431 s on 8 vCPUs (AMD EPYC).", "r²SCAN+rVV10 points of a first look at a cluster, in the DFT code, 10 runs (132 atoms): 11 to 22 s each on one H100.", "r²SCAN+rVV10 points of a first look at a cluster (first steps chosen on PET-MAD-S v1.6.0, corrected to them), in the DFT code, 4 runs (132 atoms): 20 to 26 s each on one H100.", "r²SCAN+rVV10 points of a first look at a cluster (first steps chosen on PET-OMat-S v1.0.0, corrected to them), in the DFT code, 6 runs (132 atoms): 18 to 22 s each on one H100.", "r²SCAN+rVV10 points that relax a cluster, in the DFT code, 5 runs (132 atoms): 7 to 37 s each on one H100.", "r²SCAN+rVV10 points that relax a cluster (first steps chosen on PET-MAD-S v1.6.0, corrected to them), in the DFT code (132 atoms): 20 s on one H100.", "r²SCAN+rVV10 points that relax a cluster, with the search for lower states, in the DFT code, 3 runs (132 atoms): 22 to 30 s each on one H100.", "r²SCAN+rVV10 points that relax a cluster, with the search for lower states (first steps chosen on PET-MAD-S v1.6.0, corrected to them), in the DFT code (132 atoms): 37 s on one H100.", "PBEsol points that relax a cluster, with the search for lower states, in the DFT code (132 atoms): 18 s on one H100.", "rev-vdW-DF2 points that relax a cluster, with the search for lower states, in the DFT code (132 atoms): 23 s on one H100.", "HSE06+D3(BJ) single point of a cluster on its slab, with the search for lower states, in the DFT code, 2 runs (132 atoms): 68 to 79 s each on one H100.", "r²SCAN+rVV10 single points of a cluster lifted off its slab, with the search for lower states, in the DFT code, 2 runs (4 atoms): 10 to 13 s each on one H100.", "PBEsol points that relax a cluster, with the search for lower states (first steps chosen on PET-MAD-S v1.6.0, corrected to them), in the DFT code (132 atoms): 24 s on one H100.", "rev-vdW-DF2 points that relax a cluster, with the search for lower states (first steps chosen on PET-MAD-S v1.6.0, corrected to them), in the DFT code (132 atoms): 29 s on one H100."]}